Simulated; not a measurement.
{"material": "Fd-3m Ge(100) on P6₃/mmc WSe₂(0001)", "family": "junctions of semiconductors and insulators", "design": {"substrate": "WSe2", "film": "Ge", "fit": 1}, "method": "One abrupt interface between two stoichiometric slabs in vacuum, at 0 K, with the film strained to the substrate. Indices are on the axes of each space group's standard setting. Each crystal was relaxed beforehand in r²SCAN+rVV10 in VASP. The learned potential PET-MAD ranked its faces and endings, and with D3 chose the arrangement, and but for magnetic metals and some other magnets set the film's thinning and inner displacements and each slab's far face, which DFT holds as they are. r²SCAN+rVV10 in our DFT code (PAW, 480 eV, dipole correction) relaxed up to 6 Å on each side of the interface, and the same atoms of each slab alone, for up to three pairs of endings. The values are those of the pair with the highest work of separation less the cost of its two cuts, which is the potential's less what the bare slabs gain in DFT. Band edges are those of the unstrained bulk crystals in HSE06, plus any spin–orbit shift from r²SCAN in VASP, lined up by the atoms' potentials in each slab's middle, and followed to the interface along any field there.", "check_against_measurements": {"summary": "The valence offsets were compared with published measurements on 103 pairs, whatever face was measured, and the conduction offsets on 40, many of them derived from measured gaps. They were 0.91 and 0.93 eV off (root mean square). Half of the valence offsets were within 0.38 eV, but 19 missed by over 1 eV, and the worst by 3.9 eV. Sorted afterwards, those with a face that is said to be made neutral by a partly filled plane, or with a warning of a field, did no better than predicting no change, and those with a gap of over 6 eV were about 1.2 eV off. The work and the dipole are unchecked. About a fifth of the library was added after this comparison: most of its magnets, ordered alloys and semimetals, every crystal of over 24 atoms, and those with Pr, Nd or a noble gas.", "properties": {"valence offset": {"bar": "missed, with a mean error in a change of 0.92 eV, against a bar of 0.35 and 1.76 for predicting no change", "least_change_taken_as_resolved": "0.95 eV"}, "conduction offset": {"bar": "missed, with a mean error in a change of 0.70 eV, against a bar of 0.35 and 1.42 for predicting no change", "least_change_taken_as_resolved": "0.95 eV"}}}, "known_limit": "Our DFT code often warns that a k-mesh, which is shifted off Γ, lacks the crystal's symmetry. For 107 bulk crystals with that warning, the HSE06 gaps were within 0.1 eV of VASP's. Its effect on the slabs is untested.", "warnings": ["Nothing tests how far the two crystals would react in time, or whether this interface could be grown. Other faces, endings or oxygen contents can give very different values."], "substrate": {"formula": "WSe2", "space_group": "P6_3/mmc", "lattice_lengths_A": [3.299, 3.299, 13.083], "face": "(0001)", "cells_in_the_ending": 1, "outer_planes_before_relaxing": "Se, W at 1.7 Å", "on_the_relaxed_bare_face": "each element's outermost atom lies at a depth of 0.0 Å for Se and 1.7 Å for W", "hse06_gap_eV": 1.42, "r2scan_rvv10_gap_without_spin_orbit_coupling_eV": 1.12, "spin_orbit_coupling_included": true, "bare_ionisation_energy_eV": 5.12, "bare_electron_affinity_eV": 3.7}, "film": {"formula": "Ge", "space_group": "Fd-3m", "lattice_lengths_A": [5.658, 5.658, 5.658], "face": "(100)", "cells_in_the_ending": 1, "outer_planes_before_relaxing": "Ge, Ge at 1.4 Å, Ge at 2.8 Å", "note": "The lattice lengths are the unstrained crystal's, and the bare levels the strained film's.", "hse06_gap_eV": 0.67, "r2scan_rvv10_gap_without_spin_orbit_coupling_eV": 0.44, "spin_orbit_coupling_included": true, "bare_ionisation_energy_eV": 4.41, "bare_electron_affinity_eV": 3.74}, "fit": "3 cells of Ge(100) on 5 of WSe₂(0001), with [001] along [1-100], in 47.1 Å² and 114 atoms; the film is strained by +1.0% and −2.8% in the plane and +1.0% along its normal", "values": {"valence_offset_eV": 0.82, "conduction_offset_eV": 0.08, "work_of_separation_J_per_m2": 0.39, "shortest_distance_across_A": 2.98, "interface_dipole_eV": 0.12, "alignment": "between types I and II, as the two conduction edges are nearly level"}, "standard_errors": {}, "definitions": {"valence_offset_eV": "The film's valence edge less the substrate's.", "conduction_offset_eV": "The film's conduction edge less the substrate's.", "work_of_separation_J_per_m2": "The energy to part the interface into two relaxed slabs, with the film still strained.", "shortest_distance_across_A": "The shortest distance between an atom of the substrate and one of the film.", "interface_dipole_eV": "How far joining raises the film's levels against the substrate's, from where a common vacuum level puts them."}, "search": ["the learned potential PET-MAD, with D3's dispersion, relaxed 32 placings, and has a work of separation of 0.49 J/m² for this one", "WSe₂ ends, before relaxing and in one cell of its face, in Se, W at 1.7 Å", "Ge ends, before relaxing and in one cell of its face, in Ge, Ge at 1.4 Å, Ge at 2.8 Å", "the far face of Ge, away from the interface, is capped with hydrogen, which the count of atoms includes"], "other_endings": [], "bonding": "shortest distance across 2.98 Å (Ge–Se, the film's atom first); contacts within 1.17 times their covalent radii and 0.7 Å of both atoms' shortest: none", "structure": {"cell_A": [[0.0, 5.715, 0.0], [-8.248, -2.857, 0.0], [0.0, 0.0, 61.44]], "symbols": "Se W Se Se W Se Se W Se Se W Se Se W Se Se W Se Se W Se Se W Se Se W Se Se W Se Se W Se Se W Se Se W Se Se W Se Se W Se Se W Se Se W Se Se W Se Se W Se Se W Se Ge Ge Ge Ge Ge Ge Ge Ge Ge Ge Ge Ge Ge Ge Ge Ge H H Ge Ge Ge Ge Ge Ge Ge Ge Ge Ge Ge Ge Ge Ge Ge Ge H H Ge Ge Ge Ge Ge Ge Ge Ge Ge Ge Ge Ge Ge Ge Ge Ge H H", "substrate_atoms": 60, "positions_from_the_learned_potential_A": [[-4.94, 0.95, 6.69], [-6.59, 1.9, 8.35], [-4.95, 0.95, 10.01], [-6.6, 1.9, 13.33], [-4.95, 0.95, 15.0], [-6.6, 1.9, 16.66], [-4.95, 0.95, 19.87], [-6.6, 1.9, 21.54], [-4.95, 0.95, 23.2], [-6.59, 1.91, 26.51], [-4.95, 0.95, 28.17], [-6.6, 1.91, 29.85], [-1.64, 0.95, 6.69], [-3.3, 1.9, 8.35], [-1.65, 0.95, 10.01], [-3.3, 1.9, 13.33], [-1.65, 0.95, 15.0], [-3.3, 1.9, 16.66], [-1.65, 0.95, 19.87], [-3.3, 1.9, 21.54], [-1.65, 0.95, 23.2], [-3.3, 1.91, 26.51], [-1.64, 0.96, 28.18], [-3.3, 1.9, 29.82], [-3.29, 3.8, 6.69], [-4.95, -0.96, 8.35], [-3.3, 3.8, 10.01], [-4.95, -0.95, 13.33], [-3.3, 3.81, 15.0], [-4.95, -0.95, 16.66], [-3.3, 3.81, 19.87], [-4.95, -0.95, 21.54], [-3.3, 3.81, 23.2], [-4.95, -0.96, 26.51], [-3.3, 3.81, 28.18], [-4.93, -0.95, 29.85], [-6.59, -1.91, 6.69], [-8.24, -0.96, 8.35], [-6.59, -1.91, 10.01], [-0.0, 1.9, 13.33], [-6.6, -1.9, 15.0], [-0.0, 1.9, 16.66], [-6.6, -1.9, 19.87], [-0.0, 1.9, 21.54], [-6.6, -1.9, 23.2], [-8.23, -0.95, 26.52], [-6.59, -1.9, 28.19], [-0.0, 1.92, 29.83], [-8.24, 0.95, 6.69], [-1.65, 4.76, 8.35], [-8.24, 0.95, 10.01], [-1.65, 4.76, 13.33], [-0.0, 3.81, 15.0], [-1.65, 4.76, 16.66], [-0.0, 3.81, 19.87], [-1.65, 4.76, 21.54], [-0.0, 3.81, 23.2], [-1.65, 4.77, 26.52], [-8.24, 0.96, 28.18], [-1.65, 4.77, 29.83], [-0.2, 0.82, 53.8], [-1.57, 5.1, 52.41], [-2.95, 0.81, 50.99], [-1.57, 2.24, 49.55], [-0.2, 0.81, 48.13], [-7.07, -0.62, 46.7], [-0.2, 3.66, 45.27], [-1.57, 2.24, 43.84], [-0.2, 0.81, 42.41], [-1.57, 5.09, 40.99], [-2.95, 0.81, 39.56], [-1.57, 2.24, 38.13], [-0.17, 0.84, 36.7], [-1.52, 5.12, 35.26], [-2.91, 0.86, 33.81], [-1.91, 2.68, 32.42], [-1.1, 1.59, 54.73], [-7.55, 2.9, 54.75], [-5.7, 0.82, 53.8], [-7.07, -0.62, 52.41], [-0.2, 3.67, 50.99], [-7.07, 2.24, 49.55], [-5.7, 0.81, 48.13], [-4.32, 2.24, 46.7], [-5.7, 3.66, 45.27], [-7.07, 2.24, 43.84], [-5.7, 0.81, 42.41], [-7.07, -0.62, 40.99], [-0.2, 3.66, 39.56], [-7.07, 2.24, 38.13], [-5.72, 0.77, 36.73], [-7.04, -0.61, 35.22], [-0.13, 3.72, 33.77], [-7.57, 2.75, 32.4], [-6.6, 1.59, 54.73], [-4.8, 0.04, 54.75], [-2.95, 3.67, 53.8], [-4.32, 2.24, 52.41], [-5.7, 3.67, 50.99], [-4.32, -0.62, 49.55], [-2.95, 3.66, 48.13], [-1.57, 5.09, 46.7], [-2.95, 0.81, 45.27], [-4.32, -0.62, 43.84], [-2.95, 3.66, 42.41], [-4.32, 2.24, 40.99], [-5.7, 3.66, 39.56], [-4.32, -0.62, 38.13], [-2.95, 3.66, 36.67], [-4.37, 2.16, 35.29], [-5.71, 3.57, 33.81], [-3.74, -1.18, 32.69], [-3.85, -1.26, 54.73], [-2.05, 2.9, 54.75]], "relaxed_positions_A": [[-4.94, 0.95, 6.69], [-6.59, 1.9, 8.35], [-4.95, 0.95, 10.01], [-6.6, 1.9, 13.33], [-4.95, 0.95, 15.0], [-6.6, 1.9, 16.66], [-4.95, 0.95, 19.87], [-6.6, 1.9, 21.54], [-4.95, 0.95, 23.2], [-6.6, 1.92, 26.48], [-4.95, 0.95, 28.13], [-6.61, 1.92, 29.81], [-1.64, 0.95, 6.69], [-3.3, 1.9, 8.35], [-1.65, 0.95, 10.01], [-3.3, 1.9, 13.33], [-1.65, 0.95, 15.0], [-3.3, 1.9, 16.66], [-1.65, 0.95, 19.87], [-3.3, 1.9, 21.54], [-1.65, 0.95, 23.2], [-3.3, 1.91, 26.47], [-1.65, 0.97, 28.13], [-3.31, 1.9, 29.79], [-3.29, 3.8, 6.69], [-4.95, -0.96, 8.35], [-3.3, 3.8, 10.01], [-4.95, -0.95, 13.33], [-3.3, 3.81, 15.0], [-4.95, -0.95, 16.66], [-3.3, 3.81, 19.87], [-4.95, -0.95, 21.54], [-3.3, 3.81, 23.2], [-4.95, -0.96, 26.47], [-3.3, 3.81, 28.14], [-4.93, -0.94, 29.82], [-6.59, -1.91, 6.69], [-8.24, -0.96, 8.35], [-6.59, -1.91, 10.01], [0.0, 1.9, 13.33], [-6.6, -1.9, 15.0], [0.0, 1.9, 16.66], [-6.6, -1.9, 19.87], [0.0, 1.9, 21.54], [-6.6, -1.9, 23.2], [-8.24, -0.94, 26.47], [-6.6, -1.89, 28.14], [-0.0, 1.92, 29.8], [-8.24, 0.95, 6.69], [-1.65, 4.76, 8.35], [-8.24, 0.95, 10.01], [-1.65, 4.76, 13.33], [0.0, 3.81, 15.0], [-1.65, 4.76, 16.66], [0.0, 3.81, 19.87], [-1.65, 4.76, 21.54], [0.0, 3.81, 23.2], [-1.65, 4.77, 26.47], [-8.25, 0.96, 28.14], [-1.65, 4.77, 29.8], [-0.19, 0.82, 53.77], [-1.56, 5.1, 52.38], [-2.94, 0.81, 50.96], [-1.57, 2.24, 49.53], [-0.19, 0.81, 48.1], [-7.07, -0.62, 46.68], [-0.19, 3.67, 45.25], [-1.57, 2.24, 43.82], [-0.19, 0.81, 42.39], [-1.57, 5.09, 40.96], [-2.94, 0.81, 39.53], [-1.57, 2.24, 38.11], [-0.18, 0.84, 36.69], [-1.52, 5.11, 35.25], [-2.89, 0.88, 33.79], [-1.89, 2.66, 32.35], [-1.1, 1.6, 54.71], [-7.55, 2.9, 54.73], [-5.69, 0.82, 53.77], [-7.06, -0.61, 52.38], [-0.19, 3.67, 50.96], [-7.07, 2.24, 49.53], [-5.69, 0.81, 48.1], [-4.32, 2.24, 46.68], [-5.69, 3.67, 45.25], [-7.07, 2.24, 43.82], [-5.69, 0.81, 42.39], [-7.07, -0.62, 40.96], [-0.19, 3.67, 39.53], [-7.07, 2.24, 38.11], [-5.72, 0.78, 36.71], [-7.05, -0.63, 35.23], [-0.14, 3.69, 33.78], [-7.63, 2.77, 32.47], [-6.6, 1.6, 54.71], [-4.8, 0.04, 54.73], [-2.94, 3.68, 53.77], [-4.31, 2.24, 52.38], [-5.69, 3.67, 50.96], [-4.32, -0.62, 49.53], [-2.94, 3.67, 48.1], [-1.57, 5.09, 46.68], [-2.94, 0.81, 45.25], [-4.32, -0.62, 43.82], [-2.94, 3.67, 42.39], [-4.32, 2.24, 40.96], [-5.69, 3.67, 39.53], [-4.32, -0.62, 38.11], [-2.95, 3.65, 36.65], [-4.35, 2.15, 35.28], [-5.71, 3.57, 33.82], [-3.68, -1.23, 32.82], [-3.85, -1.26, 54.71], [-2.05, 2.9, 54.73]], "largest_force_eV_per_A": 0.033}, "run_times": ["structure search with the learned potential PET-MAD and D3 (114 atoms): 223 s on 16 vCPUs (AMD EPYC).", "r²SCAN+rVV10 potentials and edges of a bulk crystal in our DFT code, 2 runs (2 to 6 atoms): 3 to 6 s each on 16 vCPUs (AMD EPYC).", "HSE06 band edges of a bulk crystal in our DFT code, 2 runs (2 to 6 atoms): 4 to 15 s each on 16 vCPUs (AMD EPYC).", "r²SCAN+rVV10 relaxation of a slab in our DFT code, 3 runs (54 to 114 atoms): 32 to 326 s each on 16 vCPUs (AMD EPYC).", "r²SCAN+rVV10 single point of a slab in our DFT code, 3 runs (54 to 114 atoms): 34 to 178 s each on 16 vCPUs (AMD EPYC)."]}